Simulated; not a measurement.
{"series": "Selective deposition: HfCl₄ [hafnium tetrachloride] on a layer of SiMe₂(nBu)(NMe₂) [butyl(dimethylamino)dimethylsilane] on each surface", "what_changes": "the surface", "about": "These values are gathered from the members' own records, and the series may have further members that aren't given here. A pair of members is compared in the methods that have both. The methods disagree on it if two put it in opposite orders, each by more than any stated margin, and it's otherwise too close to tell if one is within that margin. Signs are counted likewise. A percentage is null where the mean size is within the margin. Agreement between methods doesn't show that they're right.", "quantities": [{"quantity": "the whole precursor's adsorption energy on the full layer, in eV", "methods_and_checks": ["Plane-wave PAW DFT on slabs in the DFT code. Learned potentials proposed the structures, r²SCAN+rVV10 converged them, and any other method is a single point on those. Energies have no zero-point terms. Each member has the fastest of its searched reactions, by transition-state theory at 250 °C and 10 Pa, so the sort can change along the series. A product can fall back until its by-product leaves, or until a further step uses it up, which is assumed to take a second. An H atom that splits off an arriving molecule on a metal is assumed not to return. The layer is one packing in a small periodic cell, on an ideal slab, and a missing molecule repeats in every cell. A real layer has a range of gaps, and boundaries and dirt, and can spread aside to make room. A co-reactant can also change it, as by hydrolysing a silane's remaining ligands. So these numbers don't say whether a real film grows. No barrier in a layer has been checked against a measurement. Forty cases on layers were searched again, from another seed and with twice the effort. In r²SCAN+rVV10, 76 bound states moved by 0.06 eV on average (5% of the binding), and three were lower by 0.2 to 0.9 eV. 126 reactions' tops moved by 0.15 eV (13% of their mean distance from the gas's level): 12 were lower by 0.2 to 1.3 eV, and 14 higher by 0.2 to 1.0. So the fastest rate at 250 °C moved over a hundredfold on 17 of 75 faces. Both searches share their potentials and their rules for sites, and can miss the same path. These are calculated steps on ideal slabs, and no forecast of whether or where a film grows, even where the methods agree. A rule that we built on such steps called 22 of 50 published cases of selective deposition rightly (44%), where always saying “no selectivity” gets 25."], "members": [{"member": "amorphous HfO₂ with 6.7 OH per nm²", "r²SCAN+rVV10": -0.48, "rev-vdW-DF2": -0.46, "optB88-vdW": -0.7, "HSE06-D3(BJ)": -0.63, "ωB97M-V": -0.55}, {"member": "amorphous SiO₂ with 4.1 OH per nm²", "r²SCAN+rVV10": -0.8, "rev-vdW-DF2": -0.63, "optB88-vdW": -0.89, "HSE06-D3(BJ)": -0.94, "ωB97M-V": -0.96}, {"member": "bare Cu(111)", "note": "It binds more strongly beyond a barrier to its entry.", "r²SCAN+rVV10": -0.56, "rev-vdW-DF2": -0.5, "optB88-vdW": -0.71}, {"member": "bare Ru(0001)", "note": "It binds more strongly beyond a barrier to its entry.", "r²SCAN+rVV10": -0.57, "rev-vdW-DF2": -0.47, "optB88-vdW": -0.7}, {"member": "bare W(110)", "r²SCAN+rVV10": -0.54, "rev-vdW-DF2": -0.48, "optB88-vdW": -0.7}], "agreement": {"margin": 0.1, "all methods": {"on_each_member's_sign": {"agree": 5, "disagree": 0}, "on_each_pair's_order": {"agree": 4, "disagree": 0, "too_close_to_tell": 6}}, "rev-vdW-DF2 against r²SCAN+rVV10": {"on_each_member's_sign": {"agree": 5, "disagree": 0}, "on_each_pair's_order": {"agree": 4, "disagree": 0, "too_close_to_tell": 6}, "mean_difference": 0.082, "mean_absolute_difference_as_percent_of_the_mean_size": 13.9, "mean_absolute_difference_in_changes_between_members_as_percent_of_their_mean_size": 50.7}, "optB88-vdW against r²SCAN+rVV10": {"on_each_member's_sign": {"agree": 5, "disagree": 0}, "on_each_pair's_order": {"agree": 4, "disagree": 0, "too_close_to_tell": 6}, "mean_difference": -0.15, "mean_absolute_difference_as_percent_of_the_mean_size": 25.4, "mean_absolute_difference_in_changes_between_members_as_percent_of_their_mean_size": 43.3}, "HSE06-D3(BJ) against r²SCAN+rVV10": {"on_each_member's_sign": {"agree": 2, "disagree": 0}, "on_each_pair's_order": {"agree": 1, "disagree": 0}, "mean_difference": -0.145, "mean_absolute_difference_as_percent_of_the_mean_size": 22.7, "mean_absolute_difference_in_changes_between_members_as_percent_of_their_mean_size": 3.1}, "ωB97M-V against r²SCAN+rVV10": {"on_each_member's_sign": {"agree": 2, "disagree": 0}, "on_each_pair's_order": {"agree": 1, "disagree": 0}, "mean_difference": -0.115, "mean_absolute_difference_as_percent_of_the_mean_size": 18.0, "mean_absolute_difference_in_changes_between_members_as_percent_of_their_mean_size": 28.1}}}, {"quantity": "the energy of the fastest reaction's top on the full layer, from the reactants, in eV"}, {"quantity": "the whole precursor's adsorption energy on the layer with one molecule missing, in eV", "methods_and_checks": ["Plane-wave PAW DFT on slabs in the DFT code. Learned potentials proposed the structures, r²SCAN+rVV10 converged them, and any other method is a single point on those. Energies have no zero-point terms. Each member has the fastest of its searched reactions, by transition-state theory at 250 °C and 10 Pa, so the sort can change along the series. A product can fall back until its by-product leaves, or until a further step uses it up, which is assumed to take a second. An H atom that splits off an arriving molecule on a metal is assumed not to return. The layer is one packing in a small periodic cell, on an ideal slab, and a missing molecule repeats in every cell. A real layer has a range of gaps, and boundaries and dirt, and can spread aside to make room. A co-reactant can also change it, as by hydrolysing a silane's remaining ligands. So these numbers don't say whether a real film grows. No barrier in a layer has been checked against a measurement. Forty cases on layers were searched again, from another seed and with twice the effort. In r²SCAN+rVV10, 76 bound states moved by 0.06 eV on average (5% of the binding), and three were lower by 0.2 to 0.9 eV. 126 reactions' tops moved by 0.15 eV (13% of their mean distance from the gas's level): 12 were lower by 0.2 to 1.3 eV, and 14 higher by 0.2 to 1.0. So the fastest rate at 250 °C moved over a hundredfold on 17 of 75 faces. Both searches share their potentials and their rules for sites, and can miss the same path. These are calculated steps on ideal slabs, and no forecast of whether or where a film grows, even where the methods agree. A rule that we built on such steps called 22 of 50 published cases of selective deposition rightly (44%), where always saying “no selectivity” gets 25."], "members": [{"member": "amorphous HfO₂ with 6.7 OH per nm²", "r²SCAN+rVV10": -1.65, "rev-vdW-DF2": -1.39, "optB88-vdW": -1.65, "HSE06-D3(BJ)": -1.74, "ωB97M-V": -1.8}, {"member": "amorphous SiO₂ with 4.1 OH per nm²", "r²SCAN+rVV10": -0.93, "rev-vdW-DF2": -0.76, "optB88-vdW": -1.03, "HSE06-D3(BJ)": -1.06, "ωB97M-V": -1.02}, {"member": "bare Cu(111)", "r²SCAN+rVV10": -1.54, "rev-vdW-DF2": -1.05, "optB88-vdW": -1.18}, {"member": "bare Ru(0001)", "r²SCAN+rVV10": -3.36, "rev-vdW-DF2": -2.83, "optB88-vdW": -2.92}, {"member": "bare W(110)", "note": "It binds more strongly beyond a barrier to its entry.", "r²SCAN+rVV10": -0.59, "rev-vdW-DF2": -0.51, "optB88-vdW": -0.71}], "agreement": {"margin": 0.1, "all methods": {"on_each_member's_sign": {"agree": 5, "disagree": 0}, "on_each_pair's_order": {"agree": 10, "disagree": 0}}, "rev-vdW-DF2 against r²SCAN+rVV10": {"on_each_member's_sign": {"agree": 5, "disagree": 0}, "on_each_pair's_order": {"agree": 10, "disagree": 0}, "mean_difference": 0.306, "mean_absolute_difference_as_percent_of_the_mean_size": 19.0, "mean_absolute_difference_in_changes_between_members_as_percent_of_their_mean_size": 19.5}, "optB88-vdW against r²SCAN+rVV10": {"on_each_member's_sign": {"agree": 5, "disagree": 0}, "on_each_pair's_order": {"agree": 10, "disagree": 0}, "mean_difference": 0.116, "mean_absolute_difference_as_percent_of_the_mean_size": 12.6, "mean_absolute_difference_in_changes_between_members_as_percent_of_their_mean_size": 25.2}, "HSE06-D3(BJ) against r²SCAN+rVV10": {"on_each_member's_sign": {"agree": 2, "disagree": 0}, "on_each_pair's_order": {"agree": 1, "disagree": 0}, "mean_difference": -0.11, "mean_absolute_difference_as_percent_of_the_mean_size": 8.5, "mean_absolute_difference_in_changes_between_members_as_percent_of_their_mean_size": 5.6}, "ωB97M-V against r²SCAN+rVV10": {"on_each_member's_sign": {"agree": 2, "disagree": 0}, "on_each_pair's_order": {"agree": 1, "disagree": 0}, "mean_difference": -0.12, "mean_absolute_difference_as_percent_of_the_mean_size": 9.3, "mean_absolute_difference_in_changes_between_members_as_percent_of_their_mean_size": 8.3}}}, {"quantity": "the energy of the fastest reaction's top on the layer with one molecule missing, from the reactants, in eV"}]}